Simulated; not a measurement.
{"reaction": "SnCl2 + Si2H6 → Sn(SiH3)Cl + SiH3Cl", "what": "Silylation in the gas: Cl on Sn changes places with SiH3 on the Si of Si2H6.", "about": "One reaction of two uncharged molecules in the gas. The first is a precursor for atomic layer or chemical vapour deposition, a fragment of one or the product of its earlier exchanges, and the other a co-reactant, etchant, by-product or radical that it may meet. Such reactions run where doses overlap, and are only analogues of those on a surface. The reaction was listed by rule, so the same pair may react faster in another way, and its molecules may never have been made. Each is taken as a monomer, though some, such as BH3 and many of Al's, dimerise. Formulas show which atoms are joined, and no multiple bonds.", "method": {"program": "PySCF 2.15.1, in Gaussian basis sets with density fitting. Elements beyond Kr have scalar-relativistic core potentials, and lighter ones no relativity.", "search": "The learned potential OrbMol-v2 searched each molecule's shapes, conformers and spins. It sought the path from random guesses with the bonds half made, and by drawing the free molecules together, and followed each saddle down on both sides. Isomers of one complex are taken to interconvert freely.", "structures": "The lowest few forms of each molecule and the lowest path's saddles were relaxed in ωB97X-D3(BJ), in def2-TZVP with def2-SVP on C and H. So were that path's intermediates, and the reactants' complex and the deepest one where the potential binds them by over 34 kJ/mol, in one whole spin. That functional also gave the harmonic vibrations (by finite differences), the dipoles, the Mayer bond orders and the Hirshfeld charges, whose free atoms are spherical, spin-restricted Hartree–Fock ones.", "energies": "Single points on those structures in def2-TZVPD, with no counterpoise correction. ωB97M-V is the main method, and each molecule has the spin that is lowest in it. Open shells are unrestricted, and so is a singlet saddle, pair's complex or molecule with a partly filled d shell, where ωB97X-D3(BJ) finds that lower. Those states were tested for stability only in that functional, from which the others start. The d⁰ molecules of Cr, Ru and Os were tested too, unless a doubt says otherwise, but are taken as open shells only where all four functionals prefer that by 8 kJ/mol or more, since exact exchange favours it. Other singlet molecules are restricted and untested. r²SCAN has no exact exchange, and usually puts barriers too low. Spin–orbit coupling is left out, but for the levels of free O, OH and halogen atoms, which are from separate first-order PBE0 runs in our DFT code.", "CCSD(T)": "On restricted Hartree–Fock orbitals with a frozen core, in def2-TZVPP, plus MP2's change on going to def2-QZVPP. It isn't extrapolated to a complete basis. Transition metals' outer s and p shells, and the d shells of Ga to Br and In to I, are correlated in these valence bases with no counterpoise correction, which overbinds their saddles and complexes (by up to 26 kJ/mol, or 39%, in a few tests in MP2).", "thermal_terms": "Ideal gases at 1 bar, of rigid rotors with unscaled harmonic vibrations, each in one conformer. The entropy of modes under about 100 cm⁻¹ is damped by Grimme's formula. All the methods share these terms.", "rates": "Transition-state theory from the free reactants over each saddle, with Eckart's tunnelling. That is in series with their meeting, as hard spheres 5 Å across, and with the products' parting, by detailed balance with such a meeting (or for a single product, with its falling apart at kT/h). They're forward rates, in the limit of high pressure, with any complex in a steady state. An error of 10 kJ/mol changes one eightfold at 300 °C. The shared entropies' error can be tenfold too, and isn't in the spread."}, "known_errors": ["Against measurements on small molecules, ωB97M-V missed three of our five marks. Its reaction enthalpies are off by 7 kJ/mol on average (8%) in 27 cases with no transition metal, which passed, and by 20 (24%) in 14 with one, which missed. Its 16 rates of abstraction are off threefold on average, which passed. Its 12 other rates are off twentyfold, and their changes between like cases by 106%, which missed. The worst are its only two of transition metals: Ti(NMe2)4 with NH3 is ten million times too slow, for no known reason, and Fe(CO)4 with H2, which changes spin, 20,000 times too fast. Its 20 activation energies are off by 7 kJ/mol (42%), which missed. In that order CCSD(T), which lacks that Ti case, is off by 6%, 16%, elevenfold, eightfold and 21%. Four more cases have no calculated rate. Nearly all the rates are of silanes and germanes, and none is of Mo, W, Ru, Rh or Ir, nor of an exchange between centres, a silylation, an addition to an oxo or a transfer of O.", "In 47 random cases with a rate, most of them small, a separate search from other random starts gave one over ten times higher in 1 (2%), by 300,000 times, and over ten times lower in 2.", "DFT refines only the potential's lowest saddle for a stage, unless that fails. "], "molecules": {"SnCl2": {"spin": "singlet", "reacting_bonds": ["Sn–Cl 2.35 Å, order 1.01"], "charges_e": ["Sn +0.49"], "dipole_D": 3.31, "symmetry_number": 2}, "Si2H6": {"spin": "singlet", "reacting_bonds": ["Si–Si 2.33 Å, order 0.95"], "charges_e": ["Si +0.20"], "dipole_D": 0.0, "symmetry_number": 6}, "Sn(SiH3)Cl": {"spin": "singlet", "reacting_bonds": ["Sn–Si 2.61 Å, order 0.94"], "charges_e": ["Sn +0.34"], "dipole_D": 2.7, "symmetry_number": 1}, "SiH3Cl": {"spin": "singlet", "reacting_bonds": ["Si–Cl 2.05 Å, order 1.13"], "charges_e": ["Si +0.34"], "dipole_D": 1.34, "symmetry_number": 3}}, "reaction_enthalpy_at_298_K_kJ_mol": {"ωB97M-V": 42.3, "PW6B95-D3(BJ)": 47.8, "PBE0-D3(BJ)": 48.0, "r²SCAN-D4": 52.3, "CCSD(T)": 45.2, "range": "10.0 kJ/mol, 21% of their mean size", "signs": "agree"}, "of_which_zero_point_kJ_mol": 1.0, "reaction_entropy_at_298_K_J_mol_K": 10.7, "ωB97M-V_reaction_free_energy_at_1_bar_kJ_mol": {"100 °C": 38.6, "200 °C": 37.9, "300 °C": 37.4, "400 °C": 37.0}, "paths": [{"whole_spin": "singlet", "tries": 216, "path": "The lowest found. A lower one may exist.", "stages": [{"saddle_between": "the reactants' complex and the products' complex, by descents in DFT", "imaginary_mode_cm-1": "245i", "enthalpy_over_the_free_reactants_at_298_K_kJ_mol": {"ωB97M-V": 113.9, "PW6B95-D3(BJ)": 101.3, "PBE0-D3(BJ)": 100.7, "r²SCAN-D4": 105.7, "CCSD(T)": 119.8, "range": "19.1 kJ/mol, 18% of their mean size", "signs": "agree"}, "of_which_zero_point_kJ_mol": 6.9, "entropy_at_298_K_J_mol_K": -166.3, "parting": ["Sn–Cl 2.53 Å, order 0.57", "Si–Si 2.72 Å, order 0.48"], "forming": ["Sn–Si 2.73 Å, order 0.57", "Si–Cl 2.42 Å, order 0.54"], "other_bonds_between_the_two": ["Sn–Si 3.09 Å, order 0.24"], "charge_on_the_first_reactants_atoms_e": 0.0, "structure_Å": "Sn 0.00 0.00 0.00; Cl -0.12 -2.10 -1.16; Cl -0.57 1.30 -2.09; Si 2.66 0.46 -0.42; H 2.66 1.42 0.72; H 3.14 -0.85 0.08; H 3.60 1.00 -1.43; Si 1.37 0.03 -2.77; H 0.45 -0.62 -3.72; H 1.99 1.24 -3.33; H 2.43 -1.00 -2.51"}], "lowest_complexes_found": [{"what": "the products' complex", "enthalpy_over_the_free_reactants_at_298_K_kJ_mol": {"ωB97M-V": 7.2, "PW6B95-D3(BJ)": 11.9, "PBE0-D3(BJ)": 12.1, "r²SCAN-D4": 18.9, "range": "11.7 kJ/mol, 93% of their mean size", "signs": "agree"}, "entropy_at_298_K_J_mol_K": -132.6, "parting": ["Sn–Cl 2.97 Å, order 0.23", "Si–Si 4.41 Å, order 0.00"], "forming": ["Sn–Si 2.62 Å, order 0.94", "Si–Cl 2.10 Å, order 0.96"], "charge_on_the_first_reactants_atoms_e": -0.04}]}], "rates": {"°C": [100, 200, 300, 400], "log10_rate_constant_cm3_per_molecule_and_s": {"ωB97M-V": [-31.1, -27.6, -25.2, -23.6], "PW6B95-D3(BJ)": [-29.3, -26.2, -24.1, -22.6], "PBE0-D3(BJ)": [-29.2, -26.1, -24.0, -22.6], "r²SCAN-D4": [-29.9, -26.7, -24.5, -23.0], "CCSD(T)": [-31.9, -28.2, -25.8, -24.0], "range": [2.7, 2.1, 1.8, 1.4]}, "ωB97M-V_log10_chance_per_collision": [-21.6, -18.1, -15.8, -14.2], "ωB97M-V_limited_at_300_°C_by": "a saddle", "ωB97M-V_tunnelling_factor_at_the_highest_saddle": [1.0, 1.0, 1.0, 1.0]}, "run_times": ["search over shapes, conformers and spins, with the learned potential OrbMol-v2, 4 runs (3 to 8 atoms): 10 to 21 s each on 4 vCPUs (AMD EPYC, Intel Xeon).", "ωB97X-D3(BJ) relaxations and vibrations, and single points in four functionals, in PySCF, 4 runs (3 to 8 atoms): 37 to 118 s each on 4 vCPUs (AMD EPYC).", "search for a reaction's path, with the learned potential OrbMol-v2, 2 runs (11 atoms): 143 to 535 s each on 16 vCPUs (AMD EPYC, Intel Xeon).", "ωB97X-D3(BJ) saddle search and vibrations, and single points in four functionals, in PySCF (11 atoms): 903 s on 8 vCPUs (AMD EPYC).", "ωB97X-D3(BJ) relaxation of a complex, its vibrations, and single points in four functionals, in PySCF (11 atoms): 360 s on 8 vCPUs (AMD EPYC).", "CCSD(T) in a triple-zeta basis, and MP2 in that and a quadruple-zeta one, in PySCF (11 atoms): 959 s on 16 vCPUs (AMD EPYC).", "CCSD(T) in a triple-zeta basis, and MP2 in that and a quadruple-zeta one, in PySCF, 3 runs (3 to 8 atoms): 24 to 59 s each on 4 vCPUs (AMD EPYC).", "CCSD(T) in a triple-zeta basis, and MP2 in that and a quadruple-zeta one, in PySCF (6 atoms): 107 s on 8 vCPUs (Intel Xeon)."]}